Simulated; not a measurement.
{"series": "Selective deposition: each precursor on a layer of tBuCOOH [pivalic acid] on amorphous HfO₂ with 6.7 OH per nm²", "what_changes": "the precursor", "about": "These values are gathered from the members' own records, and the series may have further members that aren't given here. A pair of members is compared in the methods that have both. The methods disagree on it if two put it in opposite orders, each by more than any stated margin, and it's otherwise too close to tell if one is within that margin. Signs are counted likewise. A percentage is null where the mean size is within the margin. Agreement between methods doesn't show that they're right.", "quantities": [{"quantity": "the whole precursor's adsorption energy on the full layer, in eV", "methods_and_checks": ["Plane-wave PAW DFT on slabs in the DFT code. Learned potentials proposed the structures, r²SCAN+rVV10 converged them, and any other method is a single point on those. Energies have no zero-point terms. Each member has the fastest of its searched reactions, by transition-state theory at 250 °C and 10 Pa, so the sort can change along the series. A product can fall back until its by-product leaves, or until a further step uses it up, which is assumed to take a second. An H atom that splits off an arriving molecule on a metal is assumed not to return. The layer is one packing in a small periodic cell, on an ideal slab, and a missing molecule repeats in every cell. A real layer has a range of gaps, and boundaries and dirt, and can spread aside to make room. A co-reactant can also change it, as by hydrolysing a silane's remaining ligands. So these numbers don't say whether a real film grows. No barrier in a layer has been checked against a measurement. Forty cases on layers were searched again, from another seed and with twice the effort. In r²SCAN+rVV10, 76 bound states moved by 0.06 eV on average (5% of the binding), and three were lower by 0.2 to 0.9 eV. 126 reactions' tops moved by 0.15 eV (13% of their mean distance from the gas's level): 12 were lower by 0.2 to 1.3 eV, and 14 higher by 0.2 to 1.0. So the fastest rate at 250 °C moved over a hundredfold on 17 of 75 faces. Both searches share their potentials and their rules for sites, and can miss the same path. These are calculated steps on ideal slabs, and no forecast of whether or where a film grows, even where the methods agree. A rule that we built on such steps called 22 of 50 published cases of selective deposition rightly (44%), where always saying “no selectivity” gets 25."], "members": [{"member": "Hf(NMe₂)₄ [tetrakis(dimethylamido)hafnium]", "r²SCAN+rVV10": -0.64, "rev-vdW-DF2": -0.55, "optB88-vdW": -0.87, "HSE06-D3(BJ)": -0.66, "ωB97M-V": -0.72}]}, {"quantity": "the energy of the fastest reaction's top on the full layer, from the reactants, in eV"}, {"quantity": "the whole precursor's adsorption energy on the layer with one molecule missing, in eV", "methods_and_checks": ["Plane-wave PAW DFT on slabs in the DFT code. Learned potentials proposed the structures, r²SCAN+rVV10 converged them, and any other method is a single point on those. Energies have no zero-point terms. Each member has the fastest of its searched reactions, by transition-state theory at 250 °C and 10 Pa, so the sort can change along the series. A product can fall back until its by-product leaves, or until a further step uses it up, which is assumed to take a second. An H atom that splits off an arriving molecule on a metal is assumed not to return. The layer is one packing in a small periodic cell, on an ideal slab, and a missing molecule repeats in every cell. A real layer has a range of gaps, and boundaries and dirt, and can spread aside to make room. A co-reactant can also change it, as by hydrolysing a silane's remaining ligands. So these numbers don't say whether a real film grows. No barrier in a layer has been checked against a measurement. Forty cases on layers were searched again, from another seed and with twice the effort. In r²SCAN+rVV10, 76 bound states moved by 0.06 eV on average (5% of the binding), and three were lower by 0.2 to 0.9 eV. 126 reactions' tops moved by 0.15 eV (13% of their mean distance from the gas's level): 12 were lower by 0.2 to 1.3 eV, and 14 higher by 0.2 to 1.0. So the fastest rate at 250 °C moved over a hundredfold on 17 of 75 faces. Both searches share their potentials and their rules for sites, and can miss the same path. These are calculated steps on ideal slabs, and no forecast of whether or where a film grows, even where the methods agree. A rule that we built on such steps called 22 of 50 published cases of selective deposition rightly (44%), where always saying “no selectivity” gets 25."], "members": [{"member": "Hf(NMe₂)₄ [tetrakis(dimethylamido)hafnium]", "r²SCAN+rVV10": -1.05, "rev-vdW-DF2": -0.83, "optB88-vdW": -1.36, "HSE06-D3(BJ)": -1.14, "ωB97M-V": -1.18}]}, {"quantity": "the energy of the fastest reaction's top on the layer with one molecule missing, from the reactants, in eV"}]}